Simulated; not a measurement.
{"formula": "IrInGe", "space_group": "P4/nmm", "property": "orbital make-up of the electronic states", "method": {"name": "r²SCAN, with Löwdin's projections of the states", "program": "our DFT code", "known_error": "In our tests on 61 crystals, our DFT code and VASP agreed within 0.05 eV on a centre and 1 point on a share nine times in ten, but another choice of orbitals often changes a share by 10 to 60% of itself, and typically moves a centre by 0.1 eV, or by 0.3 for an early metal's d and 0.7 for a metal's p."}, "notes": ["Our DFT code projects the states on free atoms' orbitals, made orthogonal by Löwdin's method, and our own script averages over energy, so counts and shares are approximate.", "A shell's centre is the mean energy of the middle 80% of its filled states, over all its element's atoms, and its marks are the means around their 10% and 90% points. Its count includes its share of the bonds, so a formally empty shell has one too.", "Energies are from the Fermi level, and states are counted down to −12 eV, or −17 for In 5s, In 5p, Ge 4s and Ge 4p. A shell may have gaps between its marks, so its centre is a mean and needn't be a level. Weight in a distant band can pull a mark far out, and the centre too.", "Densities of states are of both spins, and are converged to about 5%, except beside narrow peaks and in dips. Those at the Fermi level are averaged over about 0.1 eV, so beside a steep edge they take in its tail.", "The rest of the states lies in shells that aren't named, such as most elements' outer s, or in no orbital, as between the atoms. Most metals' empty p shells aren't projected on, so their neighbours' counts and shares take in part of that weight.", "These states are calculated without spin–orbit coupling, which would split In 5p and Ir 5d."], "values": {"filled_shells": {"Ir 5d": {"electrons_per_atom": 8.1, "centre_eV": -2.97, "lower_mark_eV": -5.4, "upper_mark_eV": -1.3}, "In 5s": {"electrons_per_atom": 1.1, "centre_eV": -6.22, "lower_mark_eV": -9.1, "upper_mark_eV": -2.1}, "In 5p": {"electrons_per_atom": 1.9, "centre_eV": -3.91, "lower_mark_eV": -8.8, "upper_mark_eV": -0.6}, "Ge 4s": {"electrons_per_atom": 1.4, "centre_eV": -9.26, "lower_mark_eV": -11.4, "upper_mark_eV": -4.4}, "Ge 4p": {"electrons_per_atom": 2.5, "centre_eV": -4.12, "lower_mark_eV": -7.9, "upper_mark_eV": -0.8}}, "states_at_the_fermi_level_per_eV_per_atom": 0.44, "mean_states_per_eV_per_atom_in_ranges_from_the_fermi_level": {"−1.5 to 0 eV": 0.45, "−0.3 to 0 eV": 0.48, "0 to 0.3 eV": 0.46, "0 to 1.5 eV": 0.35}, "shares_at_the_fermi_level_percent": {"Ir 5d": 34, "Ge 4p": 26, "In 5p": 25, "In 5s": 5, "Ge 4s": 4, "the rest": 7}, "states_at_the_fermi_level_per_eV_per_atom_of_its_element": {"Ir 5d": 0.44, "In 5s": 0.061, "In 5p": 0.33, "Ge 4s": 0.047, "Ge 4p": 0.34}}, "structure": {"origin_choice": 2, "cell": {"a": 4.337, "c": 6.107}, "sites": [["Ir", "2c", 0.25, 0.25, 0.2957], ["In", "2a", 0.75, 0.25, 0], ["Ge", "2b", 0.75, 0.25, 0.5]], "relaxed_in": "r²SCAN", "starting_structure": "a guess, made by putting other elements into another crystal's structure, and relaxing or resizing it with learned potentials"}, "ground_state": {"method": "r²SCAN", "program": "our DFT code", "energy_above_hull_meV_per_atom": 30, "magnetic_order": "none"}, "notes_on_the_results": {"notes": ["Within 1.5 eV of the Fermi level the density of states, per eV and atom and averaged over about 0.1 eV, is highest (0.49) at +0.40 eV. Within 1.5 eV of the Fermi level it is lowest (0.19) at the upper end of that range."]}, "run_times": {"this_property": ["Our DFT code, r²SCAN single point with density of states (6 atoms, 384 k-points, 2,475-point k-mesh for the density of states): 30 s on 4 vCPUs (AMD EPYC)."]}}